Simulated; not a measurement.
{"series": "Ordered monolayers: R–SO₃H → RSO₃* + ½ H₂; bare Al(111); 3.63 molecules per nm²", "what_changes": "the tail", "about": "These values are gathered from the members' own records, and the series may have further members that aren't given here. A pair of members is compared in the methods that have both. The methods disagree on it if two put it in opposite orders, each by more than any stated margin, and it's otherwise too close to tell if one is within that margin. Signs are counted likewise. A percentage is null where the mean size is within the margin. Agreement between methods doesn't show that they're right.", "quantities": [{"quantity": "the energy of the equation, per molecule, in eV", "methods_and_checks": ["Plane-wave PAW DFT in VASP 6.6.1, at 0 K with no vibrations. rev-vdW-DF2 relaxed the structures, and r²SCAN+rVV10, optB88-vdW and BEEF-vdW are single points on those. This slab is thin: in single points with six more planes, three layers bound 0.05 to 0.14 eV (3 to 4%) more weakly, and their changes of work function were up to 0.1 eV (8%) more negative. These calculations missed our marks against measured monolayers, as their changes of work function are off by 69 to 87%, mostly too negative, and their energies are unchecked. A second, harder search of 55 random layers found a packing over 0.1 eV lower for 3 of them, by up to 0.3 eV (16%). It moved their changes of work function, which depend strongly on the packing, by about 0.14 eV (12%) on average, and by up to 1.6 eV."], "members": [{"member": "R = butyl", "rev-vdW-DF2": -2.41, "r²SCAN+rVV10": -2.43, "optB88-vdW": -2.7, "BEEF-vdW": -2.25}, {"member": "R = phenyl", "rev-vdW-DF2": -2.23, "r²SCAN+rVV10": -2.25, "optB88-vdW": -2.52, "BEEF-vdW": -2.04}, {"member": "R = octyl", "rev-vdW-DF2": -2.75, "r²SCAN+rVV10": -2.75, "optB88-vdW": -3.16, "BEEF-vdW": -2.59}, {"member": "R = 1H,1H,2H,2H-perfluorodecyl", "rev-vdW-DF2": -2.8, "r²SCAN+rVV10": -3.03, "optB88-vdW": -3.5, "BEEF-vdW": -2.86}, {"member": "R = dodecyl", "rev-vdW-DF2": -3.06, "r²SCAN+rVV10": -3.07, "optB88-vdW": -3.62, "BEEF-vdW": -2.85}, {"member": "R = octadecyl", "rev-vdW-DF2": -3.62, "r²SCAN+rVV10": -3.59, "optB88-vdW": -4.38, "BEEF-vdW": -3.28}], "agreement": {"margin": 0.1, "all methods": {"on_each_member's_sign": {"agree": 6, "disagree": 0}, "on_each_pair's_order": {"agree": 13, "disagree": 0, "too_close_to_tell": 2}}, "r²SCAN+rVV10 against rev-vdW-DF2": {"on_each_member's_sign": {"agree": 6, "disagree": 0}, "on_each_pair's_order": {"agree": 13, "disagree": 0, "too_close_to_tell": 2}, "mean_difference": -0.0417, "mean_absolute_difference_as_percent_of_the_mean_size": 1.8, "mean_absolute_difference_in_changes_between_members_as_percent_of_their_mean_size": 15.3}, "optB88-vdW against rev-vdW-DF2": {"on_each_member's_sign": {"agree": 6, "disagree": 0}, "on_each_pair's_order": {"agree": 14, "disagree": 0, "too_close_to_tell": 1}, "mean_difference": -0.502, "mean_absolute_difference_as_percent_of_the_mean_size": 17.8, "mean_absolute_difference_in_changes_between_members_as_percent_of_their_mean_size": 41.7}, "BEEF-vdW against rev-vdW-DF2": {"on_each_member's_sign": {"agree": 6, "disagree": 0}, "on_each_pair's_order": {"agree": 13, "disagree": 0, "too_close_to_tell": 2}, "mean_difference": 0.167, "mean_absolute_difference_as_percent_of_the_mean_size": 6.6, "mean_absolute_difference_in_changes_between_members_as_percent_of_their_mean_size": 24.4}}}, {"quantity": "the change of work function, in eV", "methods_and_checks": ["Plane-wave PAW DFT in VASP 6.6.1, at 0 K with no vibrations. rev-vdW-DF2 relaxed the structures, and r²SCAN+rVV10, optB88-vdW and BEEF-vdW are single points on those. This slab is thin: in single points with six more planes, three layers bound 0.05 to 0.14 eV (3 to 4%) more weakly, and their changes of work function were up to 0.1 eV (8%) more negative. These calculations missed our marks against measured monolayers, as their changes of work function are off by 69 to 87%, mostly too negative, and their energies are unchecked. A second, harder search of 55 random layers found a packing over 0.1 eV lower for 3 of them, by up to 0.3 eV (16%). It moved their changes of work function, which depend strongly on the packing, by about 0.14 eV (12%) on average, and by up to 1.6 eV."], "members": [{"member": "R = butyl", "rev-vdW-DF2": -0.58, "r²SCAN+rVV10": -0.63, "optB88-vdW": -0.53, "BEEF-vdW": -0.49}, {"member": "R = phenyl", "rev-vdW-DF2": -1.5, "r²SCAN+rVV10": -1.58, "optB88-vdW": -1.46, "BEEF-vdW": -1.41}, {"member": "R = octyl", "rev-vdW-DF2": -0.84, "r²SCAN+rVV10": -0.91, "optB88-vdW": -0.8, "BEEF-vdW": -0.75}, {"member": "R = 1H,1H,2H,2H-perfluorodecyl", "rev-vdW-DF2": 0.73, "r²SCAN+rVV10": 0.69, "optB88-vdW": 0.78, "BEEF-vdW": 0.84}, {"member": "R = dodecyl", "rev-vdW-DF2": -1.1, "r²SCAN+rVV10": -1.18, "optB88-vdW": -1.06, "BEEF-vdW": -1.01}, {"member": "R = octadecyl", "rev-vdW-DF2": -0.28, "r²SCAN+rVV10": -0.35, "optB88-vdW": -0.24, "BEEF-vdW": -0.2}], "agreement": {"margin": 0.3, "all methods": {"on_each_member's_sign": {"agree": 5, "disagree": 0, "too_close_to_tell": 1}, "on_each_pair's_order": {"agree": 12, "disagree": 0, "too_close_to_tell": 3}}, "r²SCAN+rVV10 against rev-vdW-DF2": {"on_each_member's_sign": {"agree": 5, "disagree": 0, "too_close_to_tell": 1}, "on_each_pair's_order": {"agree": 12, "disagree": 0, "too_close_to_tell": 3}, "mean_difference": -0.065, "mean_absolute_difference_as_percent_of_the_mean_size": 7.8, "mean_absolute_difference_in_changes_between_members_as_percent_of_their_mean_size": 2.1}, "optB88-vdW against rev-vdW-DF2": {"on_each_member's_sign": {"agree": 5, "disagree": 0, "too_close_to_tell": 1}, "on_each_pair's_order": {"agree": 12, "disagree": 0, "too_close_to_tell": 3}, "mean_difference": 0.0433, "mean_absolute_difference_as_percent_of_the_mean_size": 5.2, "mean_absolute_difference_in_changes_between_members_as_percent_of_their_mean_size": 0.6}, "BEEF-vdW against rev-vdW-DF2": {"on_each_member's_sign": {"agree": 5, "disagree": 0, "too_close_to_tell": 1}, "on_each_pair's_order": {"agree": 12, "disagree": 0, "too_close_to_tell": 3}, "mean_difference": 0.0917, "mean_absolute_difference_as_percent_of_the_mean_size": 10.9, "mean_absolute_difference_in_changes_between_members_as_percent_of_their_mean_size": 1.1}}}]}